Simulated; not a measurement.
{"material": "I4/mmm Ba₂PbO₄(001) on F-43m InAs(100)", "family": "junctions of semiconductors and insulators", "design": {"substrate": "InAs", "film": "Ba2PbO4", "fit": 1}, "method": "One abrupt interface between two stoichiometric slabs in vacuum, at 0 K, with the film strained to the substrate. Indices are on the axes of each space group's standard setting. Each crystal was relaxed beforehand in r²SCAN+rVV10 in VASP. The learned potential PET-MAD ranked its faces and endings, and with D3 chose the arrangement, and but for magnetic metals and some other magnets set the film's thinning and inner displacements and each slab's far face, which DFT holds as they are. r²SCAN+rVV10 in our DFT code (PAW, 480 eV, dipole correction) relaxed up to 6 Å on each side of the interface, and the same atoms of each slab alone, for up to three pairs of endings. The values are those of the pair with the highest work of separation less the cost of its two cuts, which is the potential's less what the bare slabs gain in DFT. Band edges are those of the unstrained bulk crystals in HSE06, plus any spin–orbit shift from r²SCAN in VASP, lined up by the atoms' potentials in each slab's middle, and followed to the interface along any field there.", "check_against_measurements": {"summary": "The valence offsets were compared with published measurements on 103 pairs, whatever face was measured, and the conduction offsets on 40, many of them derived from measured gaps. They were 0.91 and 0.93 eV off (root mean square). Half of the valence offsets were within 0.38 eV, but 19 missed by over 1 eV, and the worst by 3.9 eV. Sorted afterwards, those with a face that is said to be made neutral by a partly filled plane, or with a warning of a field, did no better than predicting no change, and those with a gap of over 6 eV were about 1.2 eV off. The work and the dipole are unchecked. About a fifth of the library was added after this comparison: most of its magnets, ordered alloys and semimetals, every crystal of over 24 atoms, and those with Pr, Nd or a noble gas.", "properties": {"valence offset": {"bar": "missed, with a mean error in a change of 0.92 eV, against a bar of 0.35 and 1.76 for predicting no change", "least_change_taken_as_resolved": "0.95 eV"}, "conduction offset": {"bar": "missed, with a mean error in a change of 0.70 eV, against a bar of 0.35 and 1.42 for predicting no change", "least_change_taken_as_resolved": "0.95 eV"}}}, "known_limit": "Our DFT code often warns that a k-mesh, which is shifted off Γ, lacks the crystal's symmetry. For 107 bulk crystals with that warning, the HSE06 gaps were within 0.1 eV of VASP's. Its effect on the slabs is untested.", "warnings": ["Nothing tests how far the two crystals would react in time, or whether this interface could be grown. Other faces, endings or oxygen contents can give very different values."], "caution": "Some of these results are doubtful; see the notes after them.", "substrate": {"formula": "InAs", "space_group": "F-43m", "lattice_lengths_A": [6.088, 6.088, 6.088], "face": "(100)", "cells_in_the_ending": 2, "outer_planes_before_relaxing": "In, As₂ at 1.5 Å", "on_the_relaxed_bare_face": "each element's outermost atom lies at a depth of 0.0 Å for In and 0.2 Å for As", "hse06_gap_eV": 0.29, "r2scan_rvv10_gap_without_spin_orbit_coupling_eV": 0.12, "spin_orbit_coupling_included": true, "bare_ionisation_energy_eV": 4.78, "bare_electron_affinity_eV": 4.49}, "film": {"formula": "Ba2PbO4", "space_group": "I4/mmm", "lattice_lengths_A": [4.31, 4.31, 13.245], "face": "(001)", "cells_in_the_ending": 1, "outer_planes_before_relaxing": "BaO, PbO₂ at 2.2 Å", "on_the_relaxed_bare_face": "each element's outermost atom lies at a depth of 0.0 Å for O, 0.2 Å for Ba and 2.1 Å for Pb", "note": "The lattice lengths are the unstrained crystal's, and the bare levels the strained film's.", "hse06_gap_eV": 2.41, "r2scan_rvv10_gap_without_spin_orbit_coupling_eV": 1.74, "spin_orbit_coupling_included": true, "bare_ionisation_energy_eV": 4.81, "bare_electron_affinity_eV": 2.4}, "fit": "2 cells of Ba₂PbO₄(001) on 2 of InAs(100), with [110] along [001], in 37.1 Å² and 74 atoms; the film is strained by −0.1% and −0.1% in the plane and +0.3% along its normal", "values": {"valence_offset_eV": -2.25, "conduction_offset_eV": -0.13, "work_of_separation_J_per_m2": 0.94, "shortest_distance_across_A": 2.12, "interface_dipole_eV": -2.22, "alignment": "between types I and II, as the two conduction edges are nearly level"}, "standard_errors": {}, "definitions": {"valence_offset_eV": "The film's valence edge less the substrate's.", "conduction_offset_eV": "The film's conduction edge less the substrate's.", "work_of_separation_J_per_m2": "The energy to part the interface into two relaxed slabs, with the film still strained.", "shortest_distance_across_A": "The shortest distance between an atom of the substrate and one of the film.", "interface_dipole_eV": "How far joining raises the film's levels against the substrate's, from where a common vacuum level puts them."}, "search": ["the learned potential PET-MAD, with D3's dispersion, relaxed 32 placings of 2 pairs of endings, and has a work of separation of 1.00 J/m² for this one", "InAs(100) is made neutral by a partly filled outer plane, and ends, before relaxing and in 2 cells of its face, in In, As₂ at 1.5 Å", "Ba₂PbO₄ ends, before relaxing and in one cell of its face, in BaO, PbO₂ at 2.2 Å"], "other_endings": ["in the same DFT with InAs ending in As, In₂ at 1.5 Å, which ranks 0.44 J/m² behind: valence offset −2.15 eV, conduction offset −0.03 eV, dipole −3.27 eV and work of separation 0.86 J/m², with a bare ionisation energy of 5.93 eV for InAs and O–As nearest across (its joined cell's furthest atom, of In, moved 0.65 Å; less sure, for a field in a slab)"], "bonding": "shortest distance across 2.12 Å (O–In, the film's atom first); contacts within 1.17 times their covalent radii and 0.7 Å of both atoms' shortest: O–In 2.7 per nm² at 2.12 Å, Ba–As 10.8 per nm² at 3.63–3.75 Å", "structure": {"cell_A": [[4.305, 4.305, 0.0], [-4.305, 4.305, 0.0], [0.0, 0.0, 56.0]], "symbols": "In As As In In As As In In As As In In As As In In As As In In As As In In As As In In As As In O Ba Pb O O Ba O O Ba Pb O O Ba O O Ba Pb O O Ba O O Ba Pb O O Ba O O Ba Pb O O Ba O O Ba Pb O O Ba O", "substrate_atoms": 32, "positions_from_the_learned_potential_A": [[-4.3, 4.3, 6.99], [1.82, 4.31, 7.11], [-1.81, 4.31, 7.11], [2.15, 2.16, 8.71], [-2.15, 2.15, 8.71], [-0.0, 2.15, 10.25], [0.0, 6.46, 10.25], [4.3, 4.3, 11.76], [-0.0, 4.3, 11.76], [2.15, 4.3, 13.28], [-2.15, 4.3, 13.28], [2.15, 2.15, 14.8], [-2.15, 2.15, 14.8], [-0.0, 2.15, 16.32], [0.0, 6.46, 16.32], [-4.3, 4.3, 17.84], [0.0, 4.3, 17.84], [2.15, 4.3, 19.37], [-2.15, 4.3, 19.37], [2.15, 2.15, 20.89], [2.15, 6.46, 20.89], [0.0, 2.15, 22.41], [0.0, 6.46, 22.41], [-4.3, 4.3, 23.93], [0.0, 4.3, 23.93], [2.15, 4.31, 25.43], [-2.15, 4.31, 25.43], [-2.14, 6.46, 26.97], [-2.14, 2.16, 26.97], [0.0, 1.81, 28.52], [0.01, 6.77, 28.55], [0.07, 4.29, 29.21], [0.17, 4.42, 49.01], [-1.98, 6.56, 48.8], [0.17, 4.41, 46.89], [0.16, 6.57, 46.89], [-1.98, 4.41, 46.9], [-1.99, 6.56, 44.96], [0.17, 4.42, 44.73], [-1.98, 6.57, 42.42], [0.17, 4.41, 42.18], [-1.98, 6.56, 40.26], [-1.98, 4.41, 40.26], [0.17, 6.56, 40.26], [0.17, 4.41, 38.33], [-1.98, 6.57, 38.09], [0.04, 4.56, 35.79], [-1.91, 6.56, 35.57], [0.13, 4.39, 33.63], [0.46, 2.27, 33.76], [2.26, 4.69, 33.62], [-2.15, 6.45, 31.55], [0.3, 4.22, 31.28], [-4.14, 4.42, 49.01], [-1.98, 2.26, 48.8], [-4.13, 4.41, 46.89], [0.16, 2.26, 46.89], [2.32, 4.41, 46.9], [-1.99, 2.26, 44.96], [-4.13, 4.42, 44.73], [-1.98, 2.26, 42.42], [-4.13, 4.41, 42.18], [-1.98, 2.26, 40.26], [2.33, 4.41, 40.26], [0.17, 2.26, 40.26], [-4.13, 4.41, 38.33], [-1.98, 2.26, 38.09], [-4.11, 4.23, 35.71], [-2.0, 2.28, 35.56], [-4.16, 4.38, 33.58], [-0.15, 6.5, 33.33], [-1.97, 4.06, 33.4], [-2.03, 2.11, 31.54], [0.08, 0.37, 31.53]], "relaxed_positions_A": [[-4.3, 4.3, 6.99], [1.82, 4.31, 7.11], [-1.81, 4.31, 7.11], [2.15, 2.16, 8.71], [-2.15, 2.15, 8.71], [-0.0, 2.15, 10.25], [0.0, 6.46, 10.25], [4.3, 4.3, 11.76], [0.0, 4.3, 11.76], [2.15, 4.3, 13.28], [-2.15, 4.3, 13.28], [2.15, 2.15, 14.8], [-2.15, 2.15, 14.8], [0.0, 2.15, 16.32], [0.0, 6.46, 16.32], [-4.3, 4.3, 17.84], [0.0, 4.3, 17.84], [2.15, 4.3, 19.37], [-2.15, 4.3, 19.37], [2.15, 2.15, 20.89], [2.15, 6.46, 20.89], [0.0, 2.15, 22.41], [0.0, 6.46, 22.41], [-4.3, 4.3, 23.93], [0.0, 4.3, 23.93], [2.15, 4.31, 25.45], [-2.14, 4.31, 25.44], [-2.13, 6.46, 26.98], [-2.15, 2.17, 26.97], [0.01, 1.83, 28.55], [0.01, 6.77, 28.6], [0.07, 4.29, 29.2], [0.15, 4.4, 48.96], [-2.0, 6.55, 48.75], [0.15, 4.4, 46.84], [0.15, 6.55, 46.84], [-2.0, 4.4, 46.85], [-2.0, 6.55, 44.91], [0.15, 4.41, 44.68], [-2.0, 6.55, 42.37], [0.16, 4.4, 42.13], [-2.0, 6.55, 40.21], [-1.99, 4.4, 40.21], [0.15, 6.55, 40.21], [0.16, 4.4, 38.28], [-2.0, 6.55, 38.04], [0.04, 4.56, 35.76], [-1.93, 6.54, 35.5], [0.13, 4.38, 33.6], [0.31, 2.26, 33.76], [2.26, 4.56, 33.6], [-2.13, 6.47, 31.56], [0.27, 4.21, 31.32], [-4.16, 4.4, 48.96], [-2.0, 2.25, 48.75], [-4.15, 4.4, 46.84], [0.15, 2.25, 46.84], [2.31, 4.4, 46.85], [-2.0, 2.24, 44.91], [-4.15, 4.41, 44.68], [-2.0, 2.25, 42.37], [-4.15, 4.4, 42.13], [-2.0, 2.25, 40.21], [2.31, 4.4, 40.21], [0.15, 2.25, 40.21], [-4.15, 4.4, 38.28], [-2.0, 2.25, 38.04], [-4.11, 4.23, 35.69], [-2.03, 2.27, 35.49], [-4.17, 4.38, 33.56], [-0.04, 6.5, 33.34], [-1.98, 4.18, 33.41], [-2.01, 2.13, 31.56], [0.08, 0.36, 31.52]], "largest_force_eV_per_A": 0.069}, "notes_on_the_results": {"warnings": ["InAs's bare levels, and so the dipole, are those of its partly filled plane, and may be far from a real surface's. So may the line-up, where the crystals hardly bond.", "r²SCAN all but closes InAs's gap, so its edges are less sure.", "Alone, the slab of InAs has rearranged, moving an atom of In by 1.2 Å, much as in the joined cell. Its bare levels are that slab's, and the work is measured against it."]}, "run_times": ["structure search with the learned potential PET-MAD and D3 (74 atoms): 193 s on 16 vCPUs (AMD EPYC).", "r²SCAN+rVV10 potentials and edges of a bulk crystal in our DFT code, 2 runs (2 to 7 atoms): 4 to 9 s each on 16 vCPUs (AMD EPYC, Intel Xeon).", "HSE06 band edges of a bulk crystal in our DFT code, 2 runs (2 to 7 atoms): 6 to 12 s each on 16 vCPUs (AMD EPYC, Intel Xeon).", "r²SCAN+rVV10 relaxation of a slab in our DFT code, 5 runs (32 to 74 atoms): 38 to 495 s each on 16 vCPUs (AMD EPYC, Intel Xeon).", "r²SCAN+rVV10 single point of a slab in our DFT code, 5 runs (32 to 74 atoms): 22 to 206 s each on 16 vCPUs (AMD EPYC, Intel Xeon)."]}